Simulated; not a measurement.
{"material": "Fd-3m Bi₂Ir₂O₇(100) on I-43d Bi₄Ge₃O₁₂(100)", "family": "metals on semiconductors and insulators", "design": {"substrate": "Bi4Ge3O12", "film": "Bi2Ir2O7", "fit": 1}, "method": "One abrupt interface between two stoichiometric slabs in vacuum, at 0 K, with the film strained to the substrate. Indices are on the axes of each space group's standard setting. Each crystal was relaxed beforehand in r²SCAN+rVV10 in VASP. The learned potential PET-MAD ranked its faces and endings, and with D3 chose the arrangement, and but for magnetic metals and some other magnets set the film's thinning and inner displacements and each slab's far face, which DFT holds as they are. r²SCAN+rVV10 in our DFT code (PAW, 480 eV, dipole correction) relaxed up to 6 Å on each side of the interface, and the same atoms of each slab alone, for up to three pairs of endings. The values are those of the pair with the highest work of separation less the cost of its two cuts, which is the potential's less what the bare slabs gain in DFT. Band edges are those of the unstrained bulk crystals in HSE06, plus any spin–orbit shift from r²SCAN in VASP, lined up by the atoms' potentials in each slab's middle, and followed to the interface along any field there.", "check_against_measurements": {"summary": "The barriers were compared with published measurements on 249 pairs, whatever face was measured and with a pair's two barriers related by its measured gap, and were 0.45 eV off for electrons and 0.53 for holes (root mean square), with the largest misses on wide gaps. Their differences between two substrates under one metal beat predicting none, though for electrons only narrowly without the gaps of over 5 eV, but those between two metals on one substrate didn't: they were 0.44 eV off against 0.38, though 70% of those measured at 0.2 eV or more had the right sign. The works were compared with those of 62 pairs, mostly from liquid drops on ceramics or glass and then raised by 28% (the median by which the solid metals' calculated surface energies exceed their liquids' measured surface tensions), and were 0.76 J/m² too high on average, most of all on nitrides, SiC and diamond, and their differences were worse than predicting none (1.04 against 0.54 J/m²). The dipole is unchecked. Where two metals' barriers were calculated to differ by 0.65 eV or more, the measured difference was typically a third of that, so a ranking of metals is the calculation's, and may not hold in real contacts. The 25 electron barriers that were calculated at 0.6 eV or less, with 1.5 eV or more for holes, were 0.5 eV too low on average. About a fifth of the library was added after this comparison: most of its magnets, ordered alloys and semimetals, every crystal of over 24 atoms, and those with Pr, Nd or a noble gas. Eleven electron barriers with those metals, seven of them Cr's, were then 0.77 eV off, or 0.43 without Cr on BN, which was 2.2 eV too low. Three more were stopped unfinished.", "properties": {"electron barrier": {"bar": "missed, with an error in a change of substrate of 0.63 eV, against a bar of 0.40 and 1.31 for predicting no change", "least_change_taken_as_resolved": "0.65 eV"}, "hole barrier": {"bar": "missed, with an error in a change of substrate of 0.80 eV, against a bar of 0.40 and 1.71 for predicting no change", "least_change_taken_as_resolved": "0.8 eV"}}, "failed": {"a barrier's change between two metals on one substrate": "an error of 0.44 eV, against a bar of 0.40 and 0.38 for predicting no change", "work of separation": "an error in a change of 1.04 J/m², against a bar of 0.45 and 0.54 for predicting no change"}}, "warnings": ["Only those faces of Bi₄Ge₃O₁₂ that have small cells were tried, so it may have one of lower energy.", "Nothing tests how far the two crystals would react in time, or whether this interface could be grown. Other faces, endings or oxygen contents can give very different values."], "caution": "Some of these results are doubtful; see the notes after them.", "substrate": {"formula": "Bi4Ge3O12", "space_group": "I-43d", "lattice_lengths_A": [10.468, 10.468, 10.468], "face": "(100)", "cells_in_the_ending": 1, "outer_planes_before_relaxing": "O, Ge at 1.3 Å, O₂ at 1.7 Å, Bi₂O₂ at 2.1 Å (the cut goes through a plane of GeO₄, and leaves it partly filled, with O)", "on_the_relaxed_bare_face": "each element's outermost atom lies at a depth of 0.0 Å for O, 1.2 Å for Ge and 1.4 Å for Bi", "r2scan_rvv10_gap_without_spin_orbit_coupling_eV": 4.15, "spin_orbit_coupling_included": true, "bare_ionisation_energy_eV": 7.94}, "film": {"formula": "Bi2Ir2O7", "space_group": "Fd-3m", "lattice_lengths_A": [10.308, 10.308, 10.308], "face": "(100)", "cells_in_the_ending": 1, "outer_planes_before_relaxing": "BiIr, O at 0.8 Å, O₅ at 1.3 Å, O at 1.7 Å (the cut goes through a plane of Bi₂Ir₂, and leaves it partly filled, with BiIr)", "on_the_relaxed_bare_face": "each element's outermost atom lies at a depth of 0.0 Å for O, 1.6 Å for Bi and 1.7 Å for Ir", "note": "The lattice lengths are the unstrained crystal's, and the bare levels the strained film's.", "bare_work_function_eV": 4.77}, "fit": "2 cells of Bi₂Ir₂O₇(100) on 1 of Bi₄Ge₃O₁₂(100), with [001] along [001], in 109.6 Å² and 243 atoms; the film is strained by +1.6% and +1.6% in the plane and −1.4% along its normal", "values": {"hole_barrier_eV": 3.08, "work_of_separation_J_per_m2": 0.93, "shortest_distance_across_A": 1.73, "interface_dipole_eV": -0.09}, "standard_errors": {}, "definitions": {"hole_barrier_eV": "The Fermi level less the substrate's valence edge.", "work_of_separation_J_per_m2": "The energy to part the interface into two relaxed slabs, with the film still strained.", "shortest_distance_across_A": "The shortest distance between an atom of the substrate and one of the film.", "interface_dipole_eV": "How far joining raises the film's levels against the substrate's, from where a common vacuum level puts them."}, "search": ["the learned potential PET-MAD, with D3's dispersion, relaxed 32 placings, and has a work of separation of 1.06 J/m² for this one", "Bi₄Ge₃O₁₂ ends, before relaxing and in one cell of its face, in O, Ge at 1.3 Å, O₂ at 1.7 Å, Bi₂O₂ at 2.1 Å (the cut goes through a plane of GeO₄, and leaves it partly filled, with O)", "Bi₂Ir₂O₇ ends, before relaxing and in one cell of its face, in BiIr, O at 0.8 Å, O₅ at 1.3 Å, O at 1.7 Å (the cut goes through a plane of Bi₂Ir₂, and leaves it partly filled, with BiIr)"], "bonding": "shortest distance across 1.73 Å (O–Ge, the film's atom first); contacts within 1.17 times their covalent radii and 0.7 Å of both atoms' shortest: O–Ge 0.9 per nm² at 1.73 Å, Ir–O 2.7 per nm² at 2.03–2.10 Å, Ir–Bi 0.9 per nm² at 2.78 Å", "structure": {"cell_A": [[10.468, 0.0, 0.0], [0.0, 10.468, 0.0], [0.0, 0.0, 48.0]], "symbols": "O Ge O O O O Bi Bi Ge O O O Bi Bi O O O O Ge Ge O O O O Bi Bi Ge O O O O Bi Bi O O O O Ge Ge O O O O Bi Bi Ge O O O O Bi Bi O O O O Ge Ge O O O O Bi Bi Ge O O O O Bi Bi O O O O Ge Ge O O O O Bi Bi Ge O O O O Bi Bi O O O O Ge Ge O O O O Bi Bi Ge O O O O Bi Bi O O O O Ge Ge O O O O Bi Bi Ge O O O Bi Bi O O O O Ge O Bi Ir O O O O O O O Bi Bi Ir Ir O O O O O O O Bi Bi Ir Ir O O O O O O O Bi Bi Ir Ir O O O O O O O Bi Bi Ir Ir O O O O O O O Bi Ir Bi Ir O O O O O O O Bi Bi Ir Ir O O O O O O O Bi Bi Ir Ir O O O O O O O Bi Bi Ir Ir O O O O O O O Bi Bi Ir Ir O O O O O O O Bi Ir", "substrate_atoms": 133, "positions_from_the_learned_potential_A": [[9.67, 2.54, 7.31], [9.35, 2.39, 8.9], [1.53, 1.19, 9.9], [3.26, 8.94, 9.46], [7.12, 9.29, 10.37], [8.3, 1.27, 9.7], [9.12, 9.41, 9.94], [6.04, 0.76, 9.96], [2.52, 10.26, 10.33], [10.04, 3.36, 10.21], [5.94, 2.96, 10.28], [9.26, 7.38, 10.59], [1.59, 3.17, 10.88], [3.13, 7.12, 10.95], [4.11, 5.18, 10.67], [1.28, 5.75, 10.93], [1.41, 9.27, 11.3], [3.94, 0.55, 11.15], [10.34, 6.53, 11.64], [5.18, 4.01, 11.42], [9.27, 10.02, 11.98], [6.51, 0.93, 12.07], [9.12, 5.56, 12.48], [6.5, 4.78, 12.34], [7.01, 6.95, 12.45], [8.54, 3.48, 12.44], [7.82, 0.04, 12.85], [0.58, 7.41, 13.01], [4.26, 3.14, 12.7], [0.4, 3.26, 12.79], [4.77, 7.24, 12.79], [4.32, 0.97, 13.24], [0.82, 9.57, 13.33], [2.17, 1.36, 13.32], [2.98, 9.21, 13.57], [7.2, 9.11, 13.73], [8.5, 1.34, 13.82], [3.91, 7.88, 14.19], [1.31, 2.62, 14.18], [7.11, 6.54, 14.58], [8.59, 3.93, 14.58], [2.21, 3.93, 14.92], [3.02, 6.54, 14.92], [4.36, 4.36, 15.05], [0.88, 6.11, 15.05], [7.85, 5.23, 15.48], [4.83, 8.59, 15.48], [0.4, 1.87, 15.48], [0.74, 8.25, 15.48], [4.49, 2.21, 15.48], [6.97, 8.73, 15.91], [8.73, 1.74, 15.91], [9.16, 10.07, 16.05], [6.54, 0.4, 16.05], [6.54, 4.49, 16.39], [9.16, 5.98, 16.39], [5.23, 1.31, 16.79], [0.0, 9.16, 16.79], [3.93, 4.49, 17.19], [1.31, 5.98, 17.19], [3.93, 0.4, 17.53], [1.31, 10.07, 17.53], [1.74, 1.74, 17.67], [3.49, 8.73, 17.67], [2.62, 5.23, 18.1], [5.98, 2.21, 18.1], [9.73, 8.25, 18.1], [5.64, 8.59, 18.1], [10.07, 1.87, 18.1], [9.59, 6.11, 18.53], [6.11, 4.36, 18.53], [7.45, 6.54, 18.66], [8.25, 3.93, 18.66], [1.87, 3.93, 19.0], [3.36, 6.54, 19.0], [9.16, 2.62, 19.41], [6.54, 7.85, 19.41], [1.87, 1.31, 19.81], [3.36, 9.16, 19.81], [7.45, 9.16, 20.15], [8.25, 1.31, 20.15], [9.59, 9.59, 20.28], [6.11, 0.88, 20.28], [2.62, 10.47, 20.72], [10.07, 3.36, 20.72], [5.64, 7.11, 20.72], [5.98, 3.02, 20.72], [9.73, 7.45, 20.72], [1.74, 3.49, 21.15], [3.49, 6.97, 21.15], [3.93, 4.83, 21.28], [1.31, 5.64, 21.28], [1.33, 9.68, 21.59], [3.89, 0.76, 21.66], [10.47, 6.54, 22.02], [5.24, 3.92, 22.0], [9.14, 9.74, 22.47], [6.46, 0.69, 22.4], [9.11, 5.6, 22.65], [6.49, 4.81, 22.86], [7.11, 6.9, 22.99], [8.73, 3.43, 22.87], [7.79, 10.45, 23.32], [0.67, 7.45, 23.37], [4.52, 3.04, 23.36], [0.38, 3.37, 23.37], [4.91, 6.8, 23.84], [4.34, 0.82, 23.73], [0.91, 9.61, 23.74], [2.25, 1.36, 24.0], [3.16, 9.1, 23.77], [6.89, 9.21, 24.18], [8.35, 1.4, 24.17], [3.96, 7.96, 24.85], [1.32, 2.7, 24.71], [7.84, 6.64, 25.0], [8.25, 3.76, 25.01], [2.27, 4.01, 25.4], [3.08, 6.6, 25.63], [4.42, 4.81, 25.09], [0.87, 6.34, 25.74], [7.9, 5.18, 26.01], [4.84, 8.8, 26.04], [0.32, 1.91, 25.89], [1.2, 8.56, 25.94], [7.03, 8.86, 26.3], [8.61, 1.8, 26.28], [9.11, 9.92, 25.77], [6.79, 0.45, 26.88], [6.2, 5.05, 26.51], [9.23, 4.89, 27.14], [10.22, 9.07, 26.84], [9.48, 7.48, 27.02], [2.62, 6.55, 40.69], [3.11, 0.84, 40.41], [1.81, 2.13, 40.05], [4.03, 5.15, 40.04], [4.49, 1.8, 39.67], [4.13, 7.86, 39.62], [1.31, 5.05, 39.62], [7.39, 4.7, 39.66], [1.71, 7.47, 38.97], [2.87, 3.75, 38.62], [5.44, 6.31, 38.62], [2.96, 8.81, 38.28], [0.37, 6.22, 38.27], [4.24, 10.17, 37.53], [1.59, 2.35, 37.25], [1.65, 5.36, 37.05], [6.93, 4.43, 37.01], [4.75, 2.25, 37.01], [3.82, 7.53, 37.05], [4.25, 4.92, 36.6], [2.93, 1.01, 35.9], [0.37, 3.57, 35.81], [2.96, 6.22, 35.79], [5.55, 3.63, 35.8], [1.62, 7.55, 35.0], [4.24, 10.17, 34.54], [4.24, 7.09, 34.54], [4.23, 2.78, 34.55], [6.39, 4.94, 34.54], [2.09, 4.93, 34.54], [1.63, 2.31, 34.08], [8.11, 3.66, 33.18], [0.29, 6.25, 33.2], [2.95, 3.65, 33.29], [5.54, 6.22, 33.31], [4.21, 4.97, 32.52], [7.11, 2.22, 31.6], [6.88, 5.41, 32.06], [1.5, 4.44, 32.06], [4.81, 7.68, 32.22], [3.83, 2.28, 32.16], [4.2, 10.1, 31.7], [2.78, 6.11, 30.35], [5.58, 3.68, 30.27], [3.02, 1.03, 30.92], [0.33, 3.52, 30.72], [1.91, 2.48, 30.16], [4.32, 5.01, 28.97], [4.41, 1.72, 29.71], [4.2, 7.67, 29.71], [0.89, 4.76, 29.28], [7.13, 5.15, 29.44], [1.36, 7.31, 29.05], [5.7, 6.53, 28.43], [5.72, 0.96, 28.48], [7.86, 1.32, 40.69], [8.35, 6.08, 40.41], [7.05, 7.37, 40.05], [9.27, 10.38, 40.04], [9.73, 7.03, 39.67], [9.36, 2.63, 39.62], [6.55, 10.28, 39.62], [2.16, 9.93, 39.66], [6.94, 2.24, 38.97], [8.11, 8.98, 38.62], [0.2, 1.07, 38.62], [8.19, 3.58, 38.28], [5.6, 0.99, 38.27], [9.47, 4.94, 37.53], [6.82, 7.59, 37.25], [6.89, 0.13, 37.05], [1.69, 9.66, 37.01], [9.98, 7.48, 37.01], [9.05, 2.29, 37.05], [9.48, 10.16, 36.6], [8.17, 6.25, 35.9], [5.61, 8.8, 35.81], [8.19, 0.98, 35.79], [0.31, 8.86, 35.8], [6.86, 2.32, 35.0], [9.47, 4.93, 34.54], [9.47, 1.85, 34.54], [9.47, 8.02, 34.55], [1.16, 10.17, 34.54], [7.33, 10.17, 34.54], [6.87, 7.55, 34.08], [2.9, 8.81, 33.29], [5.59, 1.01, 33.25], [8.16, 8.84, 33.28], [0.33, 1.0, 33.31], [9.41, 10.24, 32.5], [1.67, 7.62, 31.76], [1.67, 0.21, 32.08], [6.83, 9.72, 31.97], [9.94, 2.22, 31.97], [8.99, 7.47, 32.1], [9.4, 4.85, 31.47], [8.48, 0.87, 30.74], [0.54, 8.87, 30.34], [8.12, 6.26, 30.78], [5.44, 8.78, 30.82], [6.79, 7.55, 30.13], [10.35, 10.09, 28.23], [9.31, 7.16, 29.53], [9.93, 2.24, 29.37], [5.68, 9.84, 29.29], [2.13, 10.33, 29.57], [6.27, 2.69, 28.29], [1.23, 1.44, 28.33], [10.37, 6.07, 28.34]], "relaxed_positions_A": [[9.67, 2.54, 7.31], [9.35, 2.39, 8.9], [1.53, 1.19, 9.9], [3.26, 8.94, 9.46], [7.12, 9.29, 10.37], [8.3, 1.27, 9.7], [9.12, 9.41, 9.94], [6.04, 0.76, 9.96], [2.52, 10.26, 10.33], [10.04, 3.36, 10.21], [5.94, 2.96, 10.28], [9.26, 7.38, 10.59], [1.59, 3.17, 10.88], [3.13, 7.12, 10.95], [4.11, 5.18, 10.67], [1.28, 5.75, 10.93], [1.41, 9.27, 11.3], [3.94, 0.55, 11.15], [10.34, 6.53, 11.64], [5.18, 4.01, 11.42], [9.27, 10.02, 11.98], [6.51, 0.93, 12.07], [9.12, 5.56, 12.48], [6.5, 4.78, 12.34], [7.01, 6.95, 12.45], [8.54, 3.48, 12.44], [7.82, 0.04, 12.85], [0.58, 7.41, 13.01], [4.26, 3.14, 12.7], [0.4, 3.26, 12.79], [4.77, 7.24, 12.79], [4.32, 0.97, 13.24], [0.82, 9.57, 13.33], [2.17, 1.36, 13.32], [2.98, 9.21, 13.57], [7.2, 9.11, 13.73], [8.5, 1.34, 13.82], [3.91, 7.88, 14.19], [1.31, 2.62, 14.18], [7.11, 6.54, 14.58], [8.59, 3.93, 14.58], [2.21, 3.93, 14.92], [3.02, 6.54, 14.92], [4.36, 4.36, 15.05], [0.88, 6.11, 15.05], [7.85, 5.23, 15.48], [4.83, 8.59, 15.48], [0.4, 1.87, 15.48], [0.74, 8.25, 15.48], [4.49, 2.21, 15.48], [6.97, 8.73, 15.91], [8.73, 1.74, 15.91], [9.16, 10.07, 16.05], [6.54, 0.4, 16.05], [6.54, 4.49, 16.39], [9.16, 5.98, 16.39], [5.23, 1.31, 16.79], [0.0, 9.16, 16.79], [3.93, 4.49, 17.19], [1.31, 5.98, 17.19], [3.93, 0.4, 17.53], [1.31, 10.07, 17.53], [1.74, 1.74, 17.67], [3.49, 8.73, 17.67], [2.62, 5.23, 18.1], [5.98, 2.21, 18.1], [9.73, 8.25, 18.1], [5.64, 8.59, 18.1], [10.07, 1.87, 18.1], [9.59, 6.11, 18.53], [6.11, 4.36, 18.53], [7.45, 6.54, 18.66], [8.25, 3.93, 18.66], [1.87, 3.93, 19.0], [3.36, 6.54, 19.0], [9.16, 2.62, 19.41], [6.54, 7.85, 19.41], [1.87, 1.31, 19.81], [3.36, 9.16, 19.81], [7.45, 9.16, 20.15], [8.25, 1.31, 20.15], [9.59, 9.59, 20.28], [6.11, 0.88, 20.28], [2.62, 10.47, 20.72], [10.07, 3.36, 20.72], [5.64, 7.11, 20.72], [5.98, 3.02, 20.72], [9.73, 7.45, 20.72], [1.74, 3.49, 21.15], [3.49, 6.97, 21.15], [3.93, 4.83, 21.28], [1.31, 5.64, 21.28], [1.31, 9.7, 21.57], [3.9, 0.75, 21.65], [10.46, 6.54, 22.03], [5.24, 3.91, 22.01], [9.14, 9.75, 22.44], [6.47, 0.68, 22.38], [9.12, 5.62, 22.68], [6.48, 4.81, 22.87], [7.09, 6.91, 23.04], [8.72, 3.45, 22.9], [7.79, 10.44, 23.31], [0.68, 7.47, 23.36], [4.51, 3.01, 23.34], [0.4, 3.36, 23.34], [4.9, 6.83, 23.8], [4.34, 0.81, 23.73], [0.92, 9.63, 23.74], [2.26, 1.34, 23.95], [3.13, 9.09, 23.72], [6.9, 9.19, 24.17], [8.33, 1.4, 24.17], [3.94, 7.97, 24.83], [1.33, 2.67, 24.69], [7.75, 6.62, 25.05], [8.31, 3.77, 25.01], [2.28, 3.96, 25.4], [3.07, 6.61, 25.61], [4.4, 4.8, 25.07], [0.85, 6.34, 25.72], [7.86, 5.15, 26.04], [4.82, 8.88, 25.98], [0.31, 1.84, 25.82], [1.2, 8.59, 25.88], [6.98, 8.93, 26.32], [8.61, 1.79, 26.28], [9.1, 9.93, 25.75], [6.7, 0.53, 26.72], [6.15, 4.89, 26.46], [9.11, 4.91, 27.24], [10.22, 9.08, 26.8], [9.56, 7.46, 26.97], [2.61, 6.58, 40.61], [3.1, 0.87, 40.33], [1.8, 2.16, 39.97], [4.02, 5.18, 39.97], [4.48, 1.83, 39.59], [4.12, 7.9, 39.55], [1.3, 5.08, 39.55], [7.38, 4.73, 39.59], [1.7, 7.5, 38.89], [2.86, 3.78, 38.54], [5.43, 6.34, 38.54], [2.95, 8.84, 38.2], [0.36, 6.25, 38.2], [4.23, 10.2, 37.45], [1.58, 2.39, 37.17], [1.64, 5.39, 36.98], [6.92, 4.46, 36.93], [4.73, 2.28, 36.93], [3.81, 7.56, 36.97], [4.24, 4.95, 36.53], [2.92, 1.05, 35.83], [0.36, 3.6, 35.73], [2.95, 6.25, 35.72], [5.54, 3.66, 35.73], [1.61, 7.58, 34.92], [4.23, 10.2, 34.47], [4.23, 7.12, 34.46], [4.22, 2.82, 34.47], [6.38, 4.97, 34.47], [2.08, 4.96, 34.47], [1.62, 2.34, 34.01], [8.11, 3.68, 33.15], [0.25, 6.31, 33.14], [2.94, 3.67, 33.21], [5.53, 6.25, 33.23], [4.23, 4.97, 32.43], [7.09, 2.25, 31.57], [6.86, 5.44, 31.99], [1.51, 4.46, 32.0], [4.72, 7.66, 32.12], [3.83, 2.31, 32.08], [4.2, 10.12, 31.59], [2.83, 6.19, 30.37], [5.57, 3.71, 30.24], [3.0, 1.02, 30.87], [0.33, 3.55, 30.69], [1.89, 2.48, 30.1], [4.28, 5.05, 29.0], [4.39, 1.64, 29.67], [4.19, 7.73, 29.59], [0.91, 4.83, 29.31], [7.08, 5.14, 29.4], [1.36, 7.35, 29.04], [5.67, 6.56, 28.39], [5.63, 0.98, 28.38], [7.85, 1.35, 40.61], [8.34, 6.11, 40.33], [7.03, 7.4, 39.97], [9.26, 10.41, 39.97], [9.72, 7.06, 39.59], [9.35, 2.66, 39.55], [6.54, 10.32, 39.55], [2.15, 9.96, 39.59], [6.93, 2.27, 38.89], [8.1, 9.02, 38.54], [0.19, 1.1, 38.54], [8.18, 3.61, 38.2], [5.59, 1.02, 38.2], [9.46, 4.97, 37.45], [6.81, 7.62, 37.17], [6.87, 0.16, 36.98], [1.68, 9.69, 36.93], [9.97, 7.52, 36.93], [9.04, 2.32, 36.97], [9.47, 10.19, 36.53], [8.16, 6.28, 35.83], [5.6, 8.83, 35.73], [8.18, 1.01, 35.72], [0.3, 8.89, 35.73], [6.85, 2.35, 34.92], [9.46, 4.97, 34.47], [9.46, 1.88, 34.46], [9.46, 8.05, 34.47], [1.15, 10.2, 34.47], [7.32, 10.2, 34.47], [6.85, 7.58, 34.01], [2.89, 8.84, 33.22], [5.58, 1.03, 33.17], [8.15, 8.88, 33.2], [0.31, 1.03, 33.24], [9.4, 10.27, 32.42], [1.61, 7.69, 31.74], [1.65, 0.24, 32.03], [6.84, 9.75, 31.89], [9.93, 2.28, 31.93], [9.0, 7.51, 32.0], [9.4, 4.88, 31.42], [8.47, 0.92, 30.68], [0.47, 8.9, 30.3], [8.1, 6.26, 30.71], [5.45, 8.8, 30.76], [6.75, 7.54, 30.04], [10.3, 10.11, 28.19], [9.25, 7.21, 29.44], [9.92, 2.28, 29.32], [5.77, 9.78, 29.07], [2.1, 10.32, 29.52], [6.28, 2.69, 28.34], [1.24, 1.45, 28.29], [10.41, 6.11, 28.33]], "largest_force_eV_per_A": 0.084}, "notes_on_the_results": {"known_limit": "Against measurements of liquid metals on crystals with a gap, this method's works of separation did worse than predicting no change. They are those of ideal, clean faces, and can be many times the measured ones, above all on diamond, SiC and nitrides. ", "warnings": ["Bi₄Ge₃O₁₂'s bare levels, and so the dipole, are those of its partly filled plane, and may be far from a real surface's. So may the line-up, where the crystals hardly bond.", "The joined cell has rearranged, moving an atom of O in Bi₄Ge₃O₁₂ by 1.8 Å and an atom of O in Bi₂Ir₂O₇ by 1.5 Å, and another search could end elsewhere.", "Alone, the slab of Bi₄Ge₃O₁₂ has rearranged, moving an atom of O by 1.4 Å. Its bare levels are that slab's, and the work is measured against it.", "Alone, the slab of Bi₂Ir₂O₇ has rearranged, moving an atom of O by 3.3 Å. Its bare levels are that slab's, and the work is measured against it."]}, "run_times": ["structure search with the learned potential PET-MAD and D3 (243 atoms): 1,334 s on 16 vCPUs (AMD EPYC).", "r²SCAN+rVV10 potentials and edges of a bulk crystal in our DFT code (38 atoms): 28 s on 16 vCPUs (AMD EPYC).", "HSE06 band edges of a bulk crystal in our DFT code (38 atoms): 45 s on 60 vCPUs (AMD EPYC).", "r²SCAN+rVV10 relaxation of a slab in our DFT code, 4 runs (110 to 243 atoms): 425 to 2,408 s each on 16 vCPUs (Intel Xeon).", "r²SCAN+rVV10 single point of a slab in our DFT code (243 atoms): 471 s on 60 vCPUs (Intel Xeon).", "r²SCAN+rVV10 single point of a slab in our DFT code, 2 runs (110 to 133 atoms): 250 to 266 s each on 16 vCPUs (Intel Xeon)."]}